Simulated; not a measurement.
{"reaction": "W((CH3)3CN)2(N(CH3)2)2 + BH3 → WH(BH2NC(CH3)3)((CH3)3CN)(N(CH3)2)2", "what": "Addition in the gas: the B–H bond of BH3 adds across W=(CH3)3CN, with H going to W.", "abbreviations": {"(CH3)3CN": "tert-butylimido, bound by N"}, "about": "One reaction of two uncharged molecules in the gas. The first is a precursor for atomic layer or chemical vapour deposition, a fragment of one or the product of its earlier exchanges, and the other a co-reactant, etchant, by-product or radical that it may meet. Such reactions run where doses overlap, and are only analogues of those on a surface. The reaction was listed by rule, so the same pair may react faster in another way, and its molecules may never have been made. Each is taken as a monomer, though some, such as BH3 and many of Al's, dimerise. Formulas show which atoms are joined, and no multiple bonds.", "method": {"program": "PySCF 2.15.1, in Gaussian basis sets with density fitting. Elements beyond Kr have scalar-relativistic core potentials, and lighter ones no relativity.", "search": "The learned potential OrbMol-v2 searched each molecule's shapes, conformers and spins. It sought the path from random guesses with the bonds half made, and by drawing the free molecules together, and followed each saddle down on both sides. Isomers of one complex are taken to interconvert freely.", "structures": "The lowest few forms of each molecule and the lowest path's saddles were relaxed in ωB97X-D3(BJ), in def2-TZVP with def2-SVP on C and H. So were that path's intermediates, and the reactants' complex and the deepest one where the potential binds them by over 34 kJ/mol, in one whole spin. That functional also gave the harmonic vibrations (by finite differences), the dipoles, the Mayer bond orders and the Hirshfeld charges, whose free atoms are spherical, spin-restricted Hartree–Fock ones. A structure that is marked as repeated is ωB97X-V's instead, as are its vibrations.", "energies": "Single points on those structures in def2-TZVPD, with no counterpoise correction. ωB97M-V is the main method, and each molecule has the spin that is lowest in it. Open shells are unrestricted, and so is a singlet saddle, pair's complex or molecule with a partly filled d shell, where ωB97X-D3(BJ) finds that lower. Those states were tested for stability only in that functional, from which the others start. The d⁰ molecules of Cr, Ru and Os were tested too, unless a doubt says otherwise, but are taken as open shells only where all four functionals prefer that by 8 kJ/mol or more, since exact exchange favours it. Other singlet molecules are restricted and untested. r²SCAN has no exact exchange, and usually puts barriers too low. Spin–orbit coupling is left out, but for the levels of free O, OH and halogen atoms, which are from separate first-order PBE0 runs in our DFT code.", "thermal_terms": "Ideal gases at 1 bar, of rigid rotors with unscaled harmonic vibrations, each in one conformer. The entropy of modes under about 100 cm⁻¹ is damped by Grimme's formula. All the methods share these terms.", "rates": "Transition-state theory from the free reactants over each saddle, with Eckart's tunnelling. That is in series with their meeting, as hard spheres 5 Å across, and with the products' parting, by detailed balance with such a meeting (or for a single product, with its falling apart at kT/h). They're forward rates, in the limit of high pressure, with any complex in a steady state. An error of 10 kJ/mol changes one eightfold at 300 °C. The shared entropies' error can be tenfold too, and isn't in the spread."}, "known_errors": ["Against measurements on small molecules, ωB97M-V missed three of our five marks. Its reaction enthalpies are off by 7 kJ/mol on average (8%) in 27 cases with no transition metal, which passed, and by 20 (24%) in 14 with one, which missed. Its 16 rates of abstraction are off threefold on average, which passed. Its 12 other rates are off twentyfold, and their changes between like cases by 106%, which missed. The worst are its only two of transition metals: Ti(NMe2)4 with NH3 is ten million times too slow, for no known reason, and Fe(CO)4 with H2, which changes spin, 20,000 times too fast. Its 20 activation energies are off by 7 kJ/mol (42%), which missed. In that order CCSD(T), which lacks that Ti case, is off by 6%, 16%, elevenfold, eightfold and 21%. Four more cases have no calculated rate. Nearly all the rates are of silanes and germanes, and none is of Mo, W, Ru, Rh or Ir, nor of an exchange between centres, a silylation, an addition to an oxo or a transfer of O.", "In 47 random cases with a rate, most of them small, a separate search from other random starts gave one over ten times higher in 1 (2%), by 300,000 times, and over ten times lower in 2.", "DFT refines only the potential's lowest saddle for a stage, unless that fails. "], "molecules": {"W((CH3)3CN)2(N(CH3)2)2": {"spin": "singlet", "charges_e": ["W +0.65"], "dipole_D": 0.29, "symmetry_number": 2}, "BH3": {"spin": "singlet", "reacting_bonds": ["B–H 1.20 Å, order 0.98"], "charges_e": ["B +0.18"], "dipole_D": 0.0, "symmetry_number": 6}, "WH(BH2NC(CH3)3)((CH3)3CN)(N(CH3)2)2": {"repeated": "So it was repeated in ωB97X-V, which gave any structure and vibrations here. ", "spin": "singlet", "reacting_bonds": ["W–H 1.72 Å, order 1.01", "B–N 1.37 Å, order 1.34"], "charges_e": ["W +0.58", "B +0.08"], "dipole_D": 2.01, "symmetry_number": 1}}, "the_parted_bond_in_the_product": "B–H 3.31 Å, order 0.00", "reaction_enthalpy_at_298_K_kJ_mol": {"ωB97M-V": -117.1, "PBE0-D3(BJ)": -119.6, "r²SCAN-D4": -124.6, "range": "7.5 kJ/mol, 6% of their mean size", "signs": "agree"}, "of_which_zero_point_kJ_mol": 15.0, "reaction_entropy_at_298_K_J_mol_K": -192.9, "ωB97M-V_reaction_free_energy_at_1_bar_kJ_mol": {"100 °C": -45.7, "200 °C": -27.4, "300 °C": -9.4, "400 °C": 8.3}, "paths": [{"whole_spin": "singlet", "tries": 124, "path": "The lowest found. A lower one may exist.", "stages": [{"no_barrier": "On the potential the free reactants can fall together into an intermediate with both the old and the new bonds with no barrier. ωB97X-D3(BJ) single points at 24 places on that approach, from +7 to -169 kJ/mol over those molecules in their lowest spins, show none over 4 kJ/mol, though one between two of them wouldn't show, and that functional and basis tend to bind more than ωB97M-V does."}, {"saddle_between": "an intermediate with both the old and the new bonds and the product, by descents on the potential, whose saddle is like this one", "imaginary_mode_cm-1": "275i", "enthalpy_over_the_free_reactants_at_298_K_kJ_mol": {"ωB97M-V": -91.6, "PW6B95-D3(BJ)": -92.8, "PBE0-D3(BJ)": -93.3, "r²SCAN-D4": -98.0, "range": "6.4 kJ/mol, 7% of their mean size", "signs": "agree"}, "of_which_zero_point_kJ_mol": 13.4, "entropy_at_298_K_J_mol_K": -183.5, "parting": ["B–H 1.94 Å, order 0.17"], "forming": ["W–H 1.78 Å, order 0.75", "B–N 1.42 Å, order 1.19"], "other_bonds_between_the_two": ["W–B 2.41 Å, order 0.30", "W–H 2.35 Å, order 0.12"], "charge_on_the_first_reactants_atoms_e": 0.09, "structure_Å": "W 0.00 0.00 0.00; C 1.15 3.50 -1.83; H 0.94 4.50 -2.23; H 1.58 2.88 -2.64; H 1.91 3.59 -1.03; C -0.14 2.86 -1.29; C -0.73 3.72 -0.16; H -1.63 3.24 0.24; H -0.01 3.83 0.66; H -0.99 4.73 -0.54; C -1.15 2.69 -2.42; H -2.09 2.25 -2.04; H -1.39 3.66 -2.88; H -0.75 2.02 -3.20; N 0.16 1.56 -0.74; C 2.94 1.60 1.40; H 2.14 2.21 0.97; H 2.67 1.37 2.45; H 3.87 2.18 1.40; C 3.11 0.30 0.60; C 3.48 0.62 -0.86; H 4.42 1.18 -0.91; H 3.60 -0.32 -1.43; H 2.69 1.21 -1.33; C 4.22 -0.56 1.22; H 4.31 -1.51 0.68; H 5.18 -0.03 1.17; H 4.00 -0.78 2.28; N 1.86 -0.49 0.59; C 0.27 -1.17 -2.74; H 0.78 -0.21 -2.83; H 1.01 -1.97 -2.93; H -0.50 -1.23 -3.53; N -0.32 -1.33 -1.42; C -1.03 -2.58 -1.27; H -1.79 -2.71 -2.07; H -0.33 -3.44 -1.34; H -1.53 -2.62 -0.30; C -2.47 -0.19 1.92; H -1.69 -0.30 2.68; H -3.02 0.76 2.13; H -3.19 -1.02 2.05; N -1.90 -0.20 0.59; C -2.96 -0.11 -0.40; H -2.56 -0.16 -1.42; H -3.53 0.84 -0.30; H -3.69 -0.94 -0.29; B 1.28 -1.05 1.76; H 0.30 -1.76 1.52; H 1.71 -1.05 2.87; H -0.03 0.38 1.73"}], "lowest_complexes_found": [{"what": "the reactants' complex", "enthalpy_over_the_free_reactants_at_298_K_kJ_mol": {"ωB97M-V": -164.8, "PW6B95-D3(BJ)": -172.6, "PBE0-D3(BJ)": -177.4, "r²SCAN-D4": -171.7, "range": "12.6 kJ/mol, 7% of their mean size", "signs": "agree"}, "entropy_at_298_K_J_mol_K": -181.6, "parting": ["B–H 1.24 Å, order 0.80"], "forming": ["W–H 2.28 Å, order 0.15", "B–N 3.59 Å, order 0.00"], "other_bonds_between_the_two": ["W–B 2.41 Å, order 0.24", "W–H 2.28 Å, order 0.15", "N–B 1.56 Å, order 0.87"], "charge_on_the_first_reactants_atoms_e": 0.22}, {"what": "an intermediate with both the old and the new bonds", "enthalpy_over_the_free_reactants_at_298_K_kJ_mol": {"ωB97M-V": -149.6, "PW6B95-D3(BJ)": -158.1, "PBE0-D3(BJ)": -161.0, "r²SCAN-D4": -155.5, "range": "11.4 kJ/mol, 7% of their mean size", "signs": "agree"}, "entropy_at_298_K_J_mol_K": -182.6, "parting": ["B–H 1.26 Å, order 0.69"], "forming": ["W–H 2.09 Å, order 0.25", "B–N 1.56 Å, order 0.75"], "other_bonds_between_the_two": ["W–B 2.54 Å, order 0.17"], "charge_on_the_first_reactants_atoms_e": 0.32}]}], "rates": {"°C": [100, 200, 300, 400], "log10_rate_constant_cm3_per_molecule_and_s": {"ωB97M-V": [-9.2, -9.2, -9.1, -9.1], "PBE0-D3(BJ)": [-9.2, -9.2, -9.1, -9.1], "r²SCAN-D4": [-9.2, -9.2, -9.1, -9.1], "range": [0.0, 0.0, 0.0, 0.0]}, "ωB97M-V_log10_chance_per_collision": [0.0, 0.0, 0.0, -0.1], "ωB97M-V_limited_at_300_°C_by": "the reactants' meeting, so this is only a ceiling, and the need to line up can make the real rate far lower", "ωB97M-V_tunnelling_factor_at_the_highest_saddle": [1.0, 1.0, 1.0, 1.0]}, "doubts": ["A single product has to lose its energy in collisions, so at a reactor's low pressure the rate can be far lower, or the product may fall apart in another way.", "Some of these results are doubtful; see the notes after them."], "notes_on_the_results": {"doubts": ["WH(BH2NC(CH3)3)((CH3)3CN)(N(CH3)2)2 didn't converge in PW6B95-D3(BJ).", "In ωB97X-D3(BJ) WH(BH2NC(CH3)3)((CH3)3CN)(N(CH3)2)2 has a singlet form at least 51 kJ/mol lower, in which a new B–N bond has formed, so it may not last.", "Its highest saddle lies below the free reactants in electronic energy, where transition-state theory overstates the rate."]}, "run_times": ["search over shapes, conformers and spins, with the learned potential OrbMol-v2, 2 runs (47 to 51 atoms): 224 to 465 s each on 16 vCPUs (AMD EPYC, Intel Xeon).", "ωB97X-D3(BJ) relaxations and vibrations, and single points in four functionals, in PySCF, 2 runs (47 to 51 atoms): 10,201 to 38,683 s each on 32 vCPUs (AMD EPYC, Intel Xeon).", "search over shapes, conformers and spins, with the learned potential OrbMol-v2 (4 atoms): 12 s on 4 vCPUs (AMD EPYC).", "ωB97X-D3(BJ) relaxations and vibrations, and single points in four functionals, in PySCF (4 atoms): 14 s on 4 vCPUs (AMD EPYC).", "search for a reaction's path, with the learned potential OrbMol-v2 (51 atoms): 2,912 s on 16 vCPUs (Intel Xeon).", "ωB97X-D3(BJ) single points along a path, in PySCF (51 atoms): 1,666 s on 32 vCPUs (AMD EPYC).", "ωB97X-D3(BJ) saddle search and vibrations, and single points in four functionals, in PySCF (51 atoms): 21,876 s on 32 vCPUs (AMD EPYC).", "ωB97X-D3(BJ) relaxation of a complex, its vibrations, and single points in four functionals, in PySCF, 2 runs (51 atoms): 14,203 to 21,034 s each on 32 vCPUs (AMD EPYC).", "a repeat in ωB97X-V in PySCF, with no result as it passed its time limit: 60,004 s on 32 vCPUs (AMD EPYC).", "ωB97X-V relaxations and vibrations, and single points in four functionals, in PySCF (51 atoms): 37,652 s on 60 vCPUs (Intel Xeon)."]}